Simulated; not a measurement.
{"series": "Triangular islands of 10 atoms on their own metals' close-packed faces", "what_changes": "the metal", "about": "These values are gathered from the members' own records, and the series may have further members that aren't given here. A pair of members is compared in the methods that have both. The methods disagree on it if two put it in opposite orders, each by more than any stated margin, and it's otherwise too close to tell if one is within that margin. Signs are counted likewise. A percentage is null where the mean size is within the margin. Agreement between methods doesn't show that they're right.", "quantities": [{"quantity": "the energy with A steps less that with B steps, in meV for each atomic length of outline", "methods_and_checks": [{"for": ["Co(0001)"], "about": "Single points in VASP on PBEsol's structures, each stretched to the method's own bulk lattice, at 0 K and with no reconstruction. They haven't been checked against measurements. For cobalt, r²SCAN+rVV10 may be unreliable. Unlike PBEsol, RPBE and the LDA, it puts the fcc crystal below the hcp one in our runs, and its energies of steps on fcc Co(100) are 53 to 71% above PBEsol's."}, {"for": ["Cu(111)", "Ir(111)", "Rh(111)", "Ru(0001)", "Ti(0001)"], "about": "Single points in VASP on PBEsol's structures, each stretched to the method's own bulk lattice, at 0 K and with no reconstruction. They haven't been checked against measurements."}], "members": [{"member": "Co(0001)", "r²SCAN+rVV10": 21.6, "PBEsol": 37.8, "RPBE": 33.6}, {"member": "Cu(111)", "r²SCAN+rVV10": 6.8, "PBEsol": 5.7, "RPBE": 4.6}, {"member": "Ir(111)", "r²SCAN+rVV10": 68.4, "PBEsol": 60.7, "RPBE": 64.7}, {"member": "Rh(111)", "note": "This metal is nearly magnetic, and spin wasn't tried, so r²SCAN+rVV10's values may not be of its lowest state.", "r²SCAN+rVV10": 42.4, "PBEsol": 38.1, "RPBE": 37.7}, {"member": "Ru(0001)", "r²SCAN+rVV10": 104.0, "PBEsol": 92.9, "RPBE": 90.6}, {"member": "Ti(0001)", "note": "In r²SCAN+rVV10, spin lowered most clean stepped slabs of this surface. It wasn't tried here, so that method's values may not be of its lowest state.", "r²SCAN+rVV10": 23.3, "PBEsol": 14.3, "RPBE": 14.1}], "agreement": {"margin": 3.0, "all methods": {"on_each_member's_sign": {"agree": 6, "disagree": 0}, "on_each_pair's_order": {"agree": 13, "disagree": 0, "too_close_to_tell": 2}}, "PBEsol against r²SCAN+rVV10": {"on_each_member's_sign": {"agree": 6, "disagree": 0}, "on_each_pair's_order": {"agree": 13, "disagree": 0, "too_close_to_tell": 2}, "mean_difference": -2.83, "mean_absolute_difference_as_percent_of_the_mean_size": 18.5, "mean_absolute_difference_in_changes_between_members_as_percent_of_their_mean_size": 25.3}, "RPBE against r²SCAN+rVV10": {"on_each_member's_sign": {"agree": 6, "disagree": 0}, "on_each_pair's_order": {"agree": 14, "disagree": 0, "too_close_to_tell": 1}, "mean_difference": -3.53, "mean_absolute_difference_as_percent_of_the_mean_size": 17.0, "mean_absolute_difference_in_changes_between_members_as_percent_of_their_mean_size": 23.1}}}]}